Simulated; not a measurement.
{"formula": "W3Te4", "space_group": "R-3", "property": "electric field gradients and quadrupole couplings", "method": {"name": "r²SCAN+rVV10", "program": "dft", "known_error": "In our tests on 74 crystals, 83 quadrupole couplings of various elements lay typically 10% from the measured ones, and within 25% four times in five, though small ones can be far off."}, "notes": ["The gradients are for atoms at rest. Vzz is the tensor's principal value of largest size. A site's number counts its element's sites in the structure's order.", "Spin–orbit coupling is left out, which can move the gradients at and beside W and Te. In our tests it moved some heavy elements' by next to nothing, and Bi's in Bi₂Se₃ by over half.", "We haven't compared a gradient at W with measurement, so the known error doesn't cover it."], "caution": "Some of these results are doubtful; see the notes after them.", "values": {"sites": {"W": {"Vzz_1e21_V_per_m2": 9.57, "asymmetry": 0.4}, "Te1": {"Vzz_1e21_V_per_m2": -5.02, "asymmetry": 0.0, "Vzz_axis": "along c"}, "Te2": {"Vzz_1e21_V_per_m2": 14.1, "asymmetry": 0.87, "Vzz_axis": "at 41° to its shortest bond (to W)"}}}, "structure": {"cell": {"a": 10.297, "c": 11.748}, "sites": [["W", "18f", 0.0145, 0.1561, 0.4032], ["Te", "6c", 0, 0, 0.2087], ["Te", "18f", 0.0035, 0.3695, 0.2535]], "relaxed_in": "r²SCAN+rVV10", "starting_structure": "a guess, made by putting other elements into another crystal's structure, and relaxing or resizing it with learned potentials"}, "ground_state": {"method": "r²SCAN+rVV10", "program": "dft", "energy_above_hull_meV_per_atom": 43, "magnetic_order": "none"}, "notes_on_the_results": {"notes": ["By Löwdin's projections, Te1's p orbital along the axis of Vzz holds 1.40 electrons, and the two across it 1.40 each on average; Te2's p orbital along the axis of Vzz holds 1.33 electrons, and the two across it 1.47 each on average. These counts move charge from anions to cations, so they compare only between sites with like neighbours, and to about 0.03 electron. In our tests an imbalance of under 0.2 electron followed the gradient poorly.", "At W, a coarser mesh of k-points may change the gradient by up to a quarter, or by 0.04 × 10²¹ V/m² where it is small.", "Where the asymmetry is near 1, Vzz's sign and axis say little."]}, "run_times": {"this_property": ["r²SCAN+rVV10 single point with electric field gradients, 2 runs (14 atoms): 13 s (250 k-points) and 35 s (648 k-points) on 16 vCPUs (AMD EPYC).", "r²SCAN+rVV10 single point (14 atoms, 250 k-points): 20 s on 16 vCPUs (AMD EPYC).", "Together these used 18 vCPU-minutes."]}}